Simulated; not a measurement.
{"material": "Fd-3m ZrMo₂(100) on Fm-3m MgSe(100)", "family": "metals on semiconductors and insulators", "design": {"substrate": "MgSe", "film": "ZrMo2", "fit": 1}, "method": "One abrupt interface between two stoichiometric slabs in vacuum, at 0 K, with the film strained to the substrate. Indices are on the axes of each space group's standard setting. Each crystal was relaxed beforehand in r²SCAN+rVV10 in VASP. The learned potential PET-MAD ranked its faces and endings, and with D3 chose the arrangement, and but for magnetic metals and some other magnets set the film's thinning and inner displacements and each slab's far face, which DFT holds as they are. r²SCAN+rVV10 in our DFT code (PAW, 480 eV, dipole correction) relaxed up to 6 Å on each side of the interface, and the same atoms of each slab alone, for up to three pairs of endings. The values are those of the pair with the highest work of separation less the cost of its two cuts, which is the potential's less what the bare slabs gain in DFT. Band edges are those of the unstrained bulk crystals in HSE06, plus any spin–orbit shift from r²SCAN in VASP, lined up by the atoms' potentials in each slab's middle, and followed to the interface along any field there.", "check_against_measurements": {"summary": "The barriers were compared with published measurements on 249 pairs, whatever face was measured and with a pair's two barriers related by its measured gap, and were 0.45 eV off for electrons and 0.53 for holes (root mean square), with the largest misses on wide gaps. Their differences between two substrates under one metal beat predicting none, though for electrons only narrowly without the gaps of over 5 eV, but those between two metals on one substrate didn't: they were 0.44 eV off against 0.38, though 70% of those measured at 0.2 eV or more had the right sign. The works were compared with those of 62 pairs, mostly from liquid drops on ceramics or glass and then raised by 28% (the median by which the solid metals' calculated surface energies exceed their liquids' measured surface tensions), and were 0.76 J/m² too high on average, most of all on nitrides, SiC and diamond, and their differences were worse than predicting none (1.04 against 0.54 J/m²). The dipole is unchecked. Where two metals' barriers were calculated to differ by 0.65 eV or more, the measured difference was typically a third of that, so a ranking of metals is the calculation's, and may not hold in real contacts. The 25 electron barriers that were calculated at 0.6 eV or less, with 1.5 eV or more for holes, were 0.5 eV too low on average. About a fifth of the library was added after this comparison: most of its magnets, ordered alloys and semimetals, every crystal of over 24 atoms, and those with Pr, Nd or a noble gas. Eleven electron barriers with those metals, seven of them Cr's, were then 0.77 eV off, or 0.43 without Cr on BN, which was 2.2 eV too low. Three more were stopped unfinished.", "properties": {"electron barrier": {"bar": "missed, with an error in a change of substrate of 0.63 eV, against a bar of 0.40 and 1.31 for predicting no change", "least_change_taken_as_resolved": "0.65 eV"}, "hole barrier": {"bar": "missed, with an error in a change of substrate of 0.80 eV, against a bar of 0.40 and 1.71 for predicting no change", "least_change_taken_as_resolved": "0.8 eV"}}, "failed": {"a barrier's change between two metals on one substrate": "an error of 0.44 eV, against a bar of 0.40 and 0.38 for predicting no change", "work of separation": "an error in a change of 1.04 J/m², against a bar of 0.45 and 0.54 for predicting no change"}}, "known_limit": "Against measurements of liquid metals on crystals with a gap, this method's works of separation did worse than predicting no change. They are those of ideal, clean faces, and can be many times the measured ones, above all on diamond, SiC and nitrides. Our DFT code often warns that a k-mesh, which is shifted off Γ, lacks the crystal's symmetry. For 107 bulk crystals with that warning, the HSE06 gaps were within 0.1 eV of VASP's. Its effect on the slabs is untested.", "warnings": ["Nothing tests how far the two crystals would react in time, or whether this interface could be grown. Other faces, endings or oxygen contents can give very different values."], "caution": "Some of these results are doubtful; see the notes after them.", "substrate": {"formula": "MgSe", "space_group": "Fm-3m", "lattice_lengths_A": [5.451, 5.451, 5.451], "face": "(100)", "cells_in_the_ending": 1, "outer_planes_before_relaxing": "MgSe, MgSe at 2.7 Å", "on_the_relaxed_bare_face": "each element's outermost atom lies at a depth of 0.0 Å for Se and 0.2 Å for Mg", "hse06_gap_eV": 2.54, "r2scan_rvv10_gap_without_spin_orbit_coupling_eV": 2.47, "spin_orbit_coupling_included": true, "bare_ionisation_energy_eV": 5.5, "bare_electron_affinity_eV": 2.96}, "film": {"formula": "ZrMo2", "space_group": "Fd-3m", "lattice_lengths_A": [7.587, 7.587, 7.587], "face": "(100)", "cells_in_the_ending": 1, "outer_planes_before_relaxing": "Mo₂, Zr at 0.9 Å, Mo₂ at 1.9 Å, Zr at 2.8 Å", "on_the_relaxed_bare_face": "each element's outermost atom lies at a depth of 0.0 Å for Mo and 0.8 Å for Zr", "note": "The lattice lengths are the unstrained crystal's, and the bare levels the strained film's.", "bare_work_function_eV": 3.8}, "fit": "1 cell of ZrMo₂(100) on 2 of MgSe(100), with [01-1] along [001], in 29.7 Å² and 49 atoms; the film is strained by +1.6% and +1.6% in the plane and −1.4% along its normal", "values": {"electron_barrier_eV": 0.68, "hole_barrier_eV": 1.86, "work_of_separation_J_per_m2": 2.13, "shortest_distance_across_A": 2.7, "interface_dipole_eV": 0.16}, "standard_errors": {}, "definitions": {"electron_barrier_eV": "The substrate's conduction edge less the Fermi level.", "hole_barrier_eV": "The Fermi level less the substrate's valence edge.", "work_of_separation_J_per_m2": "The energy to part the interface into two relaxed slabs, with the film still strained.", "shortest_distance_across_A": "The shortest distance between an atom of the substrate and one of the film.", "interface_dipole_eV": "How far joining raises the film's levels against the substrate's, from where a common vacuum level puts them."}, "search": ["the learned potential PET-MAD, with D3's dispersion, relaxed 32 placings of 2 pairs of endings, and has a work of separation of 2.18 J/m² for this one", "MgSe ends, before relaxing and in one cell of its face, in MgSe, MgSe at 2.7 Å", "ZrMo₂ ends, before relaxing and in one cell of its face, in Mo₂, Zr at 0.9 Å, Mo₂ at 1.9 Å, Zr at 2.8 Å"], "other_endings": ["in the same DFT with ZrMo₂ ending in Zr, Mo₂ at 0.9 Å, Zr at 1.9 Å, Mo₂ at 2.8 Å, which ranks 0.63 J/m² behind: electron barrier 0.48 eV, hole barrier 2.06 eV, dipole +0.05 eV and work of separation 1.57 J/m², with a bare work function of 3.49 eV for ZrMo₂ and Zr–Se nearest across (its joined cell's furthest atom, of Mg, moved 0.42 Å)"], "bonding": "shortest distance across 2.70 Å (Mo–Se, the film's atom first); contacts within 1.17 times their covalent radii and 0.7 Å of both atoms' shortest: Mo–Se 13.5 per nm² at 2.70–2.72 Å, Mo–Mg 26.9 per nm² at 2.86–3.29 Å, Zr–Se 3.4 per nm² at 2.88 Å, Zr–Mg 10.1 per nm² at 3.20–3.47 Å", "structure": {"cell_A": [[3.854, 3.854, 0.0], [-3.854, 3.854, 0.0], [0.0, 0.0, 43.2]], "symbols": "Mg Se Mg Se Mg Se Mg Se Mg Se Mg Se Mg Se Mg Se Mg Se Mg Se Mg Se Mg Se Mg Se Mg Se Zr Mo Mo Zr Mo Mo Zr Mo Mo Zr Mo Mo Zr Mo Mo Zr Mo Mo Zr Mo Mo", "substrate_atoms": 28, "positions_from_the_learned_potential_A": [[0.01, 3.85, 6.75], [-1.92, 5.77, 6.54], [1.93, 1.93, 9.28], [-0.0, 3.85, 9.38], [0.0, 3.85, 12.07], [-1.93, 5.78, 12.07], [-1.93, 5.78, 14.8], [0.0, 3.85, 14.8], [0.0, 3.85, 17.52], [-1.93, 5.78, 17.52], [-1.9, 5.76, 20.17], [0.02, 3.84, 20.25], [-0.13, 0.13, 23.19], [-1.83, 5.69, 23.12], [-3.85, 3.85, 6.75], [1.93, 5.77, 6.54], [-1.93, 1.93, 9.28], [-0.0, 7.71, 9.38], [0.0, 7.71, 12.07], [1.93, 5.78, 12.07], [1.93, 5.78, 14.8], [0.0, 7.71, 14.8], [0.0, 7.71, 17.52], [1.93, 5.78, 17.52], [-1.96, 1.97, 20.17], [3.83, 3.88, 20.38], [0.17, 3.69, 22.8], [-1.94, 1.95, 22.92], [-2.7, 2.7, 36.66], [2.05, 3.58, 35.89], [0.27, 1.81, 35.89], [-0.76, 4.62, 35.05], [-1.72, 1.73, 34.15], [-3.65, 3.66, 34.15], [1.17, 2.69, 33.21], [-1.72, 3.66, 32.31], [0.2, 5.58, 32.31], [-0.76, 0.77, 31.37], [-1.73, 5.58, 30.43], [0.2, 3.66, 30.43], [-2.69, 2.7, 29.5], [2.13, 3.65, 28.55], [0.21, 1.72, 28.55], [-0.76, 4.62, 27.68], [-1.7, 1.71, 26.75], [-3.65, 3.65, 26.7], [1.19, 2.67, 25.79], [-1.65, 3.64, 24.99], [0.22, 5.51, 25.0]], "relaxed_positions_A": [[0.01, 3.85, 6.75], [-1.92, 5.77, 6.54], [1.93, 1.93, 9.28], [-0.0, 3.85, 9.38], [0.0, 3.85, 12.07], [-1.93, 5.78, 12.07], [-1.93, 5.78, 14.8], [0.0, 3.85, 14.8], [0.0, 3.85, 17.52], [-1.93, 5.78, 17.52], [-1.91, 5.76, 20.24], [0.01, 3.84, 20.27], [-0.57, 0.58, 24.3], [-1.85, 5.7, 23.32], [-3.85, 3.85, 6.75], [1.93, 5.77, 6.54], [-1.93, 1.93, 9.28], [-0.0, 7.71, 9.38], [0.0, 7.71, 12.07], [1.93, 5.78, 12.07], [1.93, 5.78, 14.8], [0.0, 7.71, 14.8], [0.0, 7.71, 17.52], [1.93, 5.78, 17.52], [-1.97, 1.97, 20.19], [3.82, 3.89, 20.21], [0.2, 3.66, 22.83], [-2.05, 2.05, 22.89], [-2.62, 2.63, 36.82], [2.12, 3.51, 36.06], [0.34, 1.74, 36.05], [-0.69, 4.55, 35.22], [-1.65, 1.65, 34.31], [-3.58, 3.58, 34.31], [1.24, 2.62, 33.37], [-1.65, 3.59, 32.47], [0.27, 5.51, 32.47], [-0.69, 0.69, 31.53], [-1.65, 5.51, 30.6], [0.28, 3.58, 30.6], [-2.62, 2.62, 29.69], [2.2, 3.58, 28.74], [0.28, 1.66, 28.74], [-0.7, 4.56, 27.82], [-1.64, 1.64, 26.89], [-3.56, 3.57, 26.89], [1.23, 2.63, 25.98], [-1.61, 3.61, 25.04], [0.24, 5.47, 25.04]], "largest_force_eV_per_A": 0.039}, "notes_on_the_results": {"warnings": ["The joined cell has rearranged, moving an atom of Mg in MgSe by 1.6 Å, and another search could end elsewhere."]}, "run_times": ["structure search with the learned potential PET-MAD and D3 (49 atoms): 133 s on 16 vCPUs (Intel Xeon).", "r²SCAN+rVV10 potentials and edges of a bulk crystal in our DFT code (2 atoms): 5 s on 16 vCPUs (AMD EPYC).", "HSE06 band edges of a bulk crystal in our DFT code (2 atoms): 6 s on 16 vCPUs (AMD EPYC).", "r²SCAN+rVV10 relaxation of a slab in our DFT code, 5 runs (21 to 49 atoms): 92 to 538 s each on 16 vCPUs (Intel Xeon).", "r²SCAN+rVV10 single point of a slab in our DFT code, 5 runs (21 to 49 atoms): 26 to 156 s each on 16 vCPUs (Intel Xeon)."]}